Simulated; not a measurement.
{"formula": "RbGd(SeO4)2", "space_group": "C2/m", "property": "orbital make-up of the electronic states", "method": {"name": "r²SCAN, with Löwdin's projections of the states", "program": "our DFT code", "known_error": "In our tests on 61 crystals, our DFT code and VASP agreed within 0.05 eV on a centre and 1 point on a share nine times in ten, but another choice of orbitals often changes a share by 10 to 60% of itself, and typically moves a centre by 0.1 eV, or by 0.3 for an early metal's d and 0.7 for a metal's p."}, "notes": ["Our DFT code projects the states on free atoms' orbitals, made orthogonal by Löwdin's method, and our own script averages over energy, so counts and shares are approximate.", "A shell's centre is the mean energy of the middle 80% of its filled states, over all its element's atoms, and its marks are the means around their 10% and 90% points. Its count includes its share of the bonds, so a formally empty shell has one too.", "What a shell has below the lowest energy that is counted, as in the 2s bands of N, O and F, is left out, so its count can be short.", "r²SCAN puts Gd's filled 4f states about 3 eV too high, and its empty ones too low.", "Energies are from the valence-band top, and states are counted down to −12 eV, or −17 for Rb 4p. A shell may have gaps between its marks, so its centre is a mean and needn't be a level. Weight in a distant band can pull a mark far out, and the centre too.", "The shares of the highest filled and the lowest empty state are means over any states that are degenerate with them. Those within 0.3 eV can differ, since a flatter band nearby can outweigh that state.", "The rest of the states lies in shells that aren't named, such as most elements' outer s, or in no orbital, as between the atoms. At the lowest empty state it is so large that the named shells are a poor description. Most metals' empty p shells aren't projected on, so their neighbours' counts and shares take in part of that weight.", "The d shell of Gd is wide enough to take in part of the neighbours' states, so its weight in the filled states can be too high.", "These states are calculated without spin–orbit coupling, which would split Gd 4f, Rb 4p and Se 4p.", "The remaining notes are on the crystal's structure and ground state.", "The gap in r²SCAN is typically 20 to 30% too narrow, by our tests.", "r²SCAN can choose the wrong magnetic order, or give one to a crystal that really has none."], "caution": "The crystal's structure or ground state is in some doubt; see the notes after the results.", "values": {"filled_shells": {"Rb 4p": {"electrons_per_atom": 6.0, "centre_eV": -7.67, "lower_mark_eV": -7.7, "upper_mark_eV": -7.6}, "Gd 5d": {"electrons_per_atom": 1.1, "centre_eV": -3.03, "lower_mark_eV": -7.3, "upper_mark_eV": -0.8}, "Gd 4f": {"electrons_per_atom": 7.1, "centre_eV": -2.06, "lower_mark_eV": -2.3, "upper_mark_eV": -1.4}, "Se 4p": {"electrons_per_atom": 1.4, "centre_eV": -5.01, "lower_mark_eV": -5.6, "upper_mark_eV": -3.3}, "O 2p": {"electrons_per_atom": 4.9, "centre_eV": -1.84, "lower_mark_eV": -5.5, "upper_mark_eV": -0.2}}, "shares_within_0.3_eV_of_the_valence_band_top_percent": {"O 2p": 97, "Gd 4f": 1, "the rest": 1}, "shares_within_0.3_eV_of_the_conduction_band_bottom_percent": {"Gd 4f": 87, "O 2p": 4, "Gd 5d": 1, "the rest": 7}, "shares_of_the_highest_filled_state_percent": {"O 2p": 96, "Gd 4f": 3, "the rest": 1}, "shares_of_the_lowest_empty_state_percent": {"O 2p": 24, "Gd 5d": 3, "the rest": 73}, "other_spins_edge_below_the_valence_band_top_eV": 0.02, "other_spins_edge_above_the_conduction_band_bottom_eV": 0.1, "top_and_bottom_have_opposite_spins": false}, "structure": {"cell": {"a": 9.061, "b": 5.788, "c": 8.591, "beta": 93.74}, "sites": [["Rb", "2a", 0, 0, 0], ["Gd", "2c", 0, 0, 0.5], ["Se", "4i", 0.3725, 0, 0.7185], ["O", "4i", 0.2438, 0, 0.5737], ["O", "4i", 0.3093, 0, 0.8898], ["O", "8j", 0.0239, 0.2685, 0.3051]], "relaxed_in": "r²SCAN", "starting_structure": "a guess, made by putting other elements into another crystal's structure, and relaxing or resizing it with learned potentials"}, "ground_state": {"method": "r²SCAN", "program": "our DFT code", "energy_above_hull_meV_per_atom": 0, "magnetic_order": "ferromagnetic", "kind_of_order_is_decided_in_this_method": false}, "notes_on_the_results": {"notes": ["The highest energy at which Rb 4p holds most of the states is −7.48 eV, and the next band begins 1.75 eV above that.", "The remaining notes are on the crystal's structure and ground state.", "Learned potentials relaxed some other structures of this formula and put them higher, and DFT didn't calculate them, so one may still be lower.", "The magnetic order is undecided, since the lowest states are too close to rank with confidence.", "The gap depends on the order: in r²SCAN and on the same k-points, another state, with opposed spins and no net moment, has a gap that is 0.07 eV wider."]}, "run_times": {"this_property": ["Our DFT code, r²SCAN single point with density of states (12 atoms, 75 k-points, 1,008-point k-mesh for the density of states, spin-polarised): 72 s on 16 vCPUs (Intel Xeon)."]}}